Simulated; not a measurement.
{"formula": "SrMo6Se4S4", "space_group": "P1", "property": "Bader charges", "method": {"name": "r²SCAN, with Bader's analysis of the density", "program": "our DFT code", "known_error": "In our tests on over 100 crystals, our DFT code's and VASP's mean charges of an element differed by 0.01 e in the median, and by about 0.3 e at most, in perchlorates, where our DFT code's match a calculation with all the electrons."}, "notes": ["Sites are numbered by element in the order of the structure's list, and are given only where an element's atoms differ by 0.05 e or more.", "A Bader charge is not an oxidation state: in a salt it's usually smaller, and in an alloy it also counts how the atoms share the space.", "Our own script averages the atoms' charges, and gives any maximum of the density on a bond between two like atoms of a non-metal or metalloid to those atoms.", "Electrons between the atoms, as in an electride, count as an atom's unless the density has a maximum there."], "caution": "The crystal's structure or ground state is in some doubt; see the notes after the results.", "values": {"mean_charges_e": {"Sr": 1.58, "Mo": 0.93, "Se": -0.85, "S": -0.95}, "charges_of_unlike_sites_e": {"Mo1": 0.95, "Mo2": 0.89, "Mo3": 0.94, "Mo4": 0.96, "Mo5": 0.9, "Mo6": 0.98, "S1": -0.9, "S2": -1.0, "S3": -0.91, "S4": -1.0}, "mean_basin_volumes_Å3": {"Sr": 19.4, "Mo": 13.8, "Se": 27.5, "S": 24.4}}, "structure": {"cell": {"a": 6.798, "b": 6.747, "c": 6.751, "alpha": 91.43, "beta": 89.99, "gamma": 91.03}, "sites": [["Sr", "1a", 0, 0, 0], ["Mo", "1a", 0.2516, 0.4013, 0.4433], ["Mo", "1a", 0.4427, 0.546, 0.7541], ["Mo", "1a", 0.4653, 0.7489, 0.4205], ["Mo", "1a", 0.5783, 0.2229, 0.5799], ["Mo", "1a", 0.599, 0.4277, 0.2478], ["Mo", "1a", 0.7824, 0.5723, 0.5609], ["Se", "1a", 0.1436, 0.733, 0.6195], ["Se", "1a", 0.2715, 0.5961, 0.1217], ["Se", "1a", 0.3931, 0.1007, 0.252], ["Se", "1a", 0.7672, 0.3757, 0.8806], ["S", "1a", 0.2687, 0.2238, 0.7422], ["S", "1a", 0.639, 0.8632, 0.7285], ["S", "1a", 0.7754, 0.7454, 0.2582], ["S", "1a", 0.888, 0.2612, 0.3891]], "relaxed_in": "r²SCAN", "starting_structure": "a guess, made by putting other elements into another crystal's structure, and relaxing or resizing it with learned potentials"}, "ground_state": {"method": "r²SCAN", "program": "our DFT code", "energy_above_hull_meV_per_atom": 0, "magnetic_order": "none"}, "notes_on_the_results": {"notes": ["The remaining notes are on the crystal's structure and ground state.", "The ground state's bands, in r²SCAN, touch or overlap only slightly, and that functional can close a real gap."]}, "run_times": {"this_property": ["Our DFT code, r²SCAN single point with Bader charges (15 atoms, 288 k-points): 54 s on 16 vCPUs (AMD EPYC)."]}}